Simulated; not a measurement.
{"formula": "RaAtF", "space_group": "P4/nmm", "property": "electric field gradients and quadrupole couplings", "method": {"name": "r²SCAN+rVV10", "program": "dft", "known_error": "In our tests on 74 crystals, 83 quadrupole couplings of various elements lay typically 10% from the measured ones, and within 25% four times in five, though small ones can be far off."}, "notes": ["The gradients are for atoms at rest. Vzz is the tensor's principal value of largest size.", "Spin–orbit coupling is left out, which can move the gradients at and beside At. In our tests it moved some heavy elements' by next to nothing, and Bi's in Bi₂Se₃ by over half.", "We haven't compared a gradient at Ra and At with measurement, so the known error doesn't cover it.", "The remaining notes are on the crystal's structure and ground state.", "Nearly all the compounds of At and Ra from which the hull is built are copies of like elements' compounds, so a missing competing phase is likelier than usual.", "Spin–orbit coupling, left out unless a result names it, is strong in At. In our r²SCAN tests it raised four astatides' formation energies by 0.2 eV per At atom, lowered KAtF₄'s by as much, and narrowed the astatides' gaps by up to 0.9 eV.", "The gap in r²SCAN+rVV10 is typically 20 to 30% too narrow, by our tests.", "With spin–orbit coupling a gap in r²SCAN+rVV10 is usually too narrow, so it needn't be nearer the real one than the gap without."], "values": {"sites": {"Ra": {"Vzz_1e21_V_per_m2": 16.3, "asymmetry": 0.0}, "At": {"Vzz_1e21_V_per_m2": 2.35, "asymmetry": 0.0, "Vzz_axis": "along c (towards a neighbouring Ra)"}, "F": {"Vzz_1e21_V_per_m2": -1.09, "asymmetry": 0.0}}}, "structure": {"origin_choice": 2, "cell": {"a": 4.852, "c": 8.17}, "sites": [["Ra", "2c", 0.25, 0.25, 0.1632], ["At", "2c", 0.25, 0.25, 0.6523], ["F", "2a", 0.75, 0.25, 0]], "relaxed_in": "r²SCAN+rVV10", "starting_structure": "a guess, made by putting other elements into another crystal's structure, with its cell estimated from like compounds, by learned potentials and a fit to DFT's volumes"}, "ground_state": {"method": "r²SCAN+rVV10", "program": "dft", "energy_above_hull_meV_per_atom": 0, "magnetic_order": "none"}, "notes_on_the_results": {"notes": ["By Löwdin's projections, At's p orbital along the axis of Vzz holds 1.75 electrons, and the two across it 1.75 each on average. These counts move charge from anions to cations, so they compare only between sites with like neighbours, and to about 0.03 electron. In our tests an imbalance of under 0.2 electron followed the gradient poorly."]}, "run_times": {"this_property": ["r²SCAN+rVV10 single point with electric field gradients (6 atoms, 192 k-points): 23 s on 4 vCPUs (Intel Xeon).", "r²SCAN+rVV10 single point (6 atoms, 192 k-points): 26 s on 4 vCPUs (Intel Xeon).", "Together these used 3.3 vCPU-minutes."]}}